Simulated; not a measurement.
{"material": "Pm-3m LaZn(100) on P4/nmm NdSF(001)", "family": "metals on semiconductors and insulators", "design": {"substrate": "NdSF", "film": "LaZn", "fit": 1}, "method": "One abrupt interface between two stoichiometric slabs in vacuum, at 0 K, with the film strained to the substrate. Indices are on the axes of each space group's standard setting. Each crystal was relaxed beforehand in r²SCAN+rVV10 in VASP. The learned potential PET-MAD ranked its faces and endings, and with D3 chose the arrangement, and but for magnetic metals and some other magnets set the film's thinning and inner displacements and each slab's far face, which DFT holds as they are. r²SCAN+rVV10 in our DFT code (PAW, 480 eV, dipole correction) relaxed up to 6 Å on each side of the interface, and the same atoms of each slab alone, for up to three pairs of endings. The values are those of the pair with the highest work of separation less the cost of its two cuts, which is the potential's less what the bare slabs gain in DFT. Band edges are those of the unstrained bulk crystals in HSE06, plus any spin–orbit shift from r²SCAN in VASP, lined up by the atoms' potentials in each slab's middle, and followed to the interface along any field there.", "check_against_measurements": {"summary": "The barriers were compared with published measurements on 249 pairs, whatever face was measured and with a pair's two barriers related by its measured gap, and were 0.45 eV off for electrons and 0.53 for holes (root mean square), with the largest misses on wide gaps. Their differences between two substrates under one metal beat predicting none, though for electrons only narrowly without the gaps of over 5 eV, but those between two metals on one substrate didn't: they were 0.44 eV off against 0.38, though 70% of those measured at 0.2 eV or more had the right sign. The works were compared with those of 62 pairs, mostly from liquid drops on ceramics or glass and then raised by 28% (the median by which the solid metals' calculated surface energies exceed their liquids' measured surface tensions), and were 0.76 J/m² too high on average, most of all on nitrides, SiC and diamond, and their differences were worse than predicting none (1.04 against 0.54 J/m²). The dipole is unchecked. Where two metals' barriers were calculated to differ by 0.65 eV or more, the measured difference was typically a third of that, so a ranking of metals is the calculation's, and may not hold in real contacts. The 25 electron barriers that were calculated at 0.6 eV or less, with 1.5 eV or more for holes, were 0.5 eV too low on average. About a fifth of the library was added after this comparison: most of its magnets, ordered alloys and semimetals, every crystal of over 24 atoms, and those with Pr, Nd or a noble gas. Eleven electron barriers with those metals, seven of them Cr's, were then 0.77 eV off, or 0.43 without Cr on BN, which was 2.2 eV too low. Three more were stopped unfinished.", "properties": {"electron barrier": {"bar": "missed, with an error in a change of substrate of 0.63 eV, against a bar of 0.40 and 1.31 for predicting no change", "least_change_taken_as_resolved": "0.65 eV"}, "hole barrier": {"bar": "missed, with an error in a change of substrate of 0.80 eV, against a bar of 0.40 and 1.71 for predicting no change", "least_change_taken_as_resolved": "0.8 eV"}}, "failed": {"a barrier's change between two metals on one substrate": "an error of 0.44 eV, against a bar of 0.40 and 0.38 for predicting no change", "work of separation": "an error in a change of 1.04 J/m², against a bar of 0.45 and 0.54 for predicting no change"}}, "known_limit": "Against measurements of liquid metals on crystals with a gap, this method's works of separation did worse than predicting no change. They are those of ideal, clean faces, and can be many times the measured ones, above all on diamond, SiC and nitrides.", "warnings": ["The 4f electrons of Nd are held in the core, as for a trivalent atom, by pslibrary's PAW files with an added f projector that was set by agreement with VASP.", "In real NdSF, 4f levels can lie inside this gap, which may then be narrower, and neither code has them.", "Nothing tests how far the two crystals would react in time, or whether this interface could be grown. Other faces, endings or oxygen contents can give very different values."], "caution": "Some of these results are doubtful; see the notes after them.", "substrate": {"formula": "NdSF", "space_group": "P4/nmm", "lattice_lengths_A": [3.932, 3.932, 6.899], "face": "(001)", "cells_in_the_ending": 1, "outer_planes_before_relaxing": "S, Nd at 0.9 Å, F₂ at 2.4 Å", "on_the_relaxed_bare_face": "each element's outermost atom lies at a depth of 0.0 Å for S, 0.9 Å for Nd and 2.5 Å for F", "hse06_gap_eV": 2.05, "r2scan_rvv10_gap_without_spin_orbit_coupling_eV": 1.61, "spin_orbit_coupling_included": true, "bare_ionisation_energy_eV": 6.93, "bare_electron_affinity_eV": 4.88}, "film": {"formula": "LaZn", "space_group": "Pm-3m", "lattice_lengths_A": [3.736, 3.736, 3.736], "face": "(100)", "cells_in_the_ending": 1, "outer_planes_before_relaxing": "La, Zn at 1.9 Å", "on_the_relaxed_bare_face": "each element's outermost atom lies at a depth of 0.0 Å for La and 1.7 Å for Zn", "note": "The lattice lengths are the unstrained crystal's, and the bare levels the strained film's.", "bare_work_function_eV": 2.97}, "fit": "9 cells of LaZn(100) on 8 of NdSF(001), with [001] along [110], in 123.7 Å² and 216 atoms; the film is strained by −0.8% and −0.8% in the plane and +1.1% along its normal", "values": {"electron_barrier_eV": -0.39, "hole_barrier_eV": 2.45, "work_of_separation_J_per_m2": 1.36, "shortest_distance_across_A": 2.86, "interface_dipole_eV": -1.51}, "standard_errors": {"electron_barrier_eV": 0.39, "hole_barrier_eV": 0.39, "interface_dipole_eV": 0.39}, "definitions": {"electron_barrier_eV": "The substrate's conduction edge less the Fermi level.", "hole_barrier_eV": "The Fermi level less the substrate's valence edge.", "work_of_separation_J_per_m2": "The energy to part the interface into two relaxed slabs, with the film still strained.", "shortest_distance_across_A": "The shortest distance between an atom of the substrate and one of the film.", "interface_dipole_eV": "How far joining raises the film's levels against the substrate's, from where a common vacuum level puts them.", "standard_errors": "Rough allowances for tied endings, a field in a slab, charge in r²SCAN's bands or a semimetal's gap on the k-mesh. They aren't statistical, and leave out the method's own error."}, "search": ["the learned potential PET-MAD, with D3's dispersion, relaxed 32 placings of 2 pairs of endings, and has a work of separation of 1.37 J/m² for this one", "NdSF ends, before relaxing and in one cell of its face, in S, Nd at 0.9 Å, F₂ at 2.4 Å", "LaZn ends, before relaxing and in one cell of its face, in La, Zn at 1.9 Å", "the potential has no spin, and was given La in place of Nd"], "other_endings": ["in the same DFT with LaZn ending in Zn, La at 1.9 Å, which ranks 0.36 J/m² behind: electron barrier −0.27 eV, hole barrier 2.33 eV, dipole −0.79 eV and work of separation 0.96 J/m², with a bare work function of 3.81 eV for LaZn and Zn–S nearest across (its joined cell's furthest atom, of Zn, moved 1.81 Å; less sure, for charge in r²SCAN's own bands, a negative barrier, a rearranged joined cell and a slab that may have changed form)"], "bonding": "shortest distance across 2.86 Å (La–S, the film's atom first); contacts within 1.17 times their covalent radii and 0.7 Å of both atoms' shortest: La–S 12.9 per nm² at 2.86–3.57 Å, La–Nd 1.6 per nm² at 3.74–3.83 Å", "structure": {"cell_A": [[7.864, 7.864, 0.0], [-7.864, 7.864, 0.0], [0.0, 0.0, 48.0]], "symbols": "S Nd F F Nd S S Nd F F Nd S S Nd F F Nd S S Nd F F Nd S S Nd F F Nd S S Nd F F Nd S S Nd F F Nd S S Nd F F Nd S S Nd F F Nd S S Nd F F Nd S S Nd F F Nd S S Nd F F Nd S S Nd F F Nd S S Nd F F Nd S S Nd F F Nd S S Nd F F Nd S S Nd F F Nd S S Nd F F Nd S S Nd F F Nd S S Nd F F Nd S S Nd F F Nd S S Nd F F Nd S S Nd F F Nd S S Nd F F Nd S Zn La Zn La Zn La Zn La Zn La Zn La Zn La Zn La Zn La Zn La Zn La Zn La Zn La Zn La Zn La Zn La Zn La Zn La Zn La Zn La Zn La Zn La Zn La Zn La Zn La Zn La Zn La Zn La Zn La Zn La Zn La Zn La Zn La Zn La Zn La Zn La", "substrate_atoms": 144, "positions_from_the_learned_potential_A": [[-1.96, 3.93, 6.64], [-3.93, 5.89, 7.59], [-3.93, 3.93, 9.25], [-1.96, 5.89, 9.25], [-1.97, 3.93, 10.89], [-3.93, 5.9, 11.79], [-1.97, 3.93, 13.84], [-3.93, 5.9, 14.69], [3.93, 11.8, 16.26], [-1.97, 5.9, 16.26], [-1.97, 3.93, 17.83], [-3.93, 5.9, 18.68], [-1.97, 3.93, 20.74], [-3.93, 5.88, 21.59], [3.93, 11.79, 23.42], [-1.98, 5.89, 23.37], [-1.96, 3.93, 24.97], [-3.91, 5.98, 26.25], [-1.96, 7.86, 6.64], [-3.93, 9.82, 7.59], [-3.93, 7.86, 9.25], [-1.96, 9.83, 9.25], [-1.97, 7.86, 10.89], [-3.93, 9.83, 11.79], [-1.97, 7.86, 13.84], [-3.93, 9.83, 14.69], [-3.93, 7.86, 16.26], [-1.97, 9.83, 16.26], [-1.97, 7.86, 17.83], [-3.93, 9.83, 18.68], [-1.97, 7.86, 20.74], [-3.93, 9.81, 21.53], [-3.93, 7.83, 23.34], [-1.94, 9.81, 23.29], [-1.97, 7.87, 24.86], [-3.95, 9.88, 25.83], [-5.89, 7.86, 6.64], [0.01, 1.96, 7.59], [-7.86, 7.86, 9.25], [-5.89, 9.83, 9.25], [-5.9, 7.86, 10.89], [-0.0, 1.97, 11.79], [-5.9, 7.86, 13.84], [-0.0, 1.97, 14.69], [0.0, 0.0, 16.26], [-5.9, 9.83, 16.26], [-5.9, 7.86, 17.83], [-0.0, 1.97, 18.68], [-5.9, 7.86, 20.74], [-0.02, 1.96, 21.55], [0.0, 15.72, 23.34], [-5.91, 9.78, 23.26], [-5.89, 7.86, 24.88], [0.06, 2.03, 25.97], [1.97, 3.93, 6.64], [0.01, 5.89, 7.59], [0.01, 3.93, 9.25], [1.97, 5.89, 9.25], [1.97, 3.93, 10.89], [-0.0, 5.9, 11.79], [1.97, 3.93, 13.84], [-0.0, 5.9, 14.69], [-0.0, 3.93, 16.26], [1.97, 5.9, 16.26], [1.97, 3.93, 17.83], [-0.0, 5.9, 18.68], [1.97, 3.93, 20.74], [-0.02, 5.9, 21.55], [-0.05, 3.93, 23.28], [1.96, 5.94, 23.26], [1.96, 3.93, 24.66], [0.07, 5.83, 25.96], [1.97, 7.86, 6.64], [0.01, 9.82, 7.59], [0.01, 7.86, 9.25], [1.97, 9.83, 9.25], [1.97, 7.86, 10.89], [-0.0, 9.83, 11.79], [1.97, 7.86, 13.84], [-0.0, 9.83, 14.69], [-0.0, 7.86, 16.26], [1.97, 9.83, 16.26], [1.97, 7.86, 17.83], [-0.0, 9.83, 18.68], [1.97, 7.86, 20.74], [0.02, 9.83, 21.57], [0.0, 7.87, 23.34], [1.99, 9.84, 23.38], [1.97, 7.86, 24.89], [-0.03, 9.86, 26.05], [1.97, 11.8, 6.64], [0.01, 13.76, 7.59], [0.01, 11.79, 9.25], [1.97, 13.76, 9.25], [1.97, 11.79, 10.89], [-0.0, 13.76, 11.79], [1.97, 11.8, 13.84], [-0.0, 13.76, 14.69], [-0.0, 11.8, 16.26], [1.97, 13.76, 16.26], [1.97, 11.8, 17.83], [-0.0, 13.76, 18.68], [1.97, 11.8, 20.74], [0.02, 13.76, 21.56], [0.04, 11.79, 23.33], [-5.87, 5.88, 23.38], [1.97, 11.79, 25.0], [-0.03, 13.73, 26.04], [-1.96, 11.8, 6.64], [3.94, 5.89, 7.59], [-3.93, 11.79, 9.25], [-1.96, 13.76, 9.25], [-1.97, 11.79, 10.89], [3.93, 5.9, 11.79], [-1.97, 11.8, 13.84], [3.93, 5.9, 14.69], [3.93, 3.93, 16.26], [5.9, 5.9, 16.26], [-1.97, 11.8, 17.83], [3.93, 5.9, 18.68], [-1.97, 11.8, 20.74], [3.94, 5.91, 21.54], [-3.91, 11.79, 23.23], [-1.94, 13.78, 23.3], [-1.96, 11.79, 24.78], [3.91, 5.84, 25.84], [5.9, 7.86, 6.64], [3.94, 9.82, 7.59], [3.94, 7.86, 9.25], [5.9, 9.83, 9.25], [5.9, 7.86, 10.89], [3.93, 9.83, 11.79], [5.9, 7.86, 13.84], [3.93, 9.83, 14.69], [3.93, 7.86, 16.26], [5.9, 9.83, 16.26], [5.9, 7.86, 17.83], [3.93, 9.83, 18.68], [5.9, 7.86, 20.74], [3.93, 9.84, 21.59], [3.93, 7.89, 23.34], [5.88, 9.84, 23.37], [5.9, 7.86, 24.86], [3.96, 9.75, 26.26], [-3.75, 6.56, 41.36], [-6.38, 6.56, 39.67], [-3.75, 6.57, 37.79], [-6.38, 6.57, 35.91], [-3.76, 6.57, 34.02], [-6.39, 6.58, 32.2], [-3.76, 6.55, 30.39], [-6.28, 6.49, 28.5], [-1.13, 9.18, 41.36], [-3.76, 9.18, 39.67], [-1.13, 9.19, 37.79], [-3.76, 9.19, 35.91], [-1.14, 9.19, 34.02], [-3.76, 9.18, 32.2], [-1.07, 9.18, 30.26], [-3.73, 9.18, 28.59], [1.49, 11.8, 41.36], [-1.13, 11.8, 39.67], [1.49, 11.81, 37.79], [-1.14, 11.81, 35.91], [1.48, 11.81, 34.02], [-1.21, 11.81, 32.13], [1.5, 11.81, 30.34], [-0.9, 11.8, 28.4], [-1.13, 3.94, 41.36], [-3.76, 3.94, 39.67], [-1.13, 3.95, 37.79], [-3.76, 3.95, 35.91], [-1.14, 3.95, 34.02], [-3.76, 3.93, 32.25], [-1.15, 3.94, 30.27], [-3.79, 3.95, 28.56], [1.49, 6.56, 41.36], [-1.13, 6.56, 39.67], [1.49, 6.57, 37.79], [-1.14, 6.57, 35.91], [1.48, 6.57, 34.02], [-1.12, 6.55, 32.19], [1.43, 6.56, 30.18], [-1.25, 6.55, 28.49], [4.11, 9.18, 41.36], [1.49, 9.18, 39.67], [4.11, 9.19, 37.79], [1.48, 9.19, 35.91], [4.11, 9.19, 34.02], [1.46, 9.17, 32.21], [4.1, 9.19, 30.4], [1.61, 9.25, 28.5], [-6.37, 9.18, 41.36], [-1.13, 1.32, 39.67], [-6.37, 9.19, 37.79], [-1.14, 1.32, 35.91], [-6.38, 9.19, 34.02], [-1.12, 1.33, 32.19], [-6.43, 9.18, 30.17], [-1.29, 1.33, 28.48], [-3.75, 11.8, 41.36], [1.49, 3.94, 39.67], [-3.75, 11.81, 37.79], [1.48, 3.95, 35.91], [-3.76, 11.81, 34.02], [1.54, 3.94, 32.1], [-3.77, 11.79, 30.14], [1.23, 3.93, 28.32], [-1.13, 14.42, 41.36], [4.11, 6.56, 39.67], [-1.13, 14.43, 37.79], [4.11, 6.57, 35.91], [-1.14, 14.43, 34.02], [4.1, 6.57, 32.19], [-1.09, 14.44, 30.25], [4.1, 6.53, 28.59]], "relaxed_positions_A": [[-1.96, 3.93, 6.64], [-3.93, 5.89, 7.59], [-3.93, 3.93, 9.25], [-1.96, 5.89, 9.25], [-1.97, 3.93, 10.89], [-3.93, 5.9, 11.79], [-1.97, 3.93, 13.84], [-3.93, 5.9, 14.69], [3.93, 11.8, 16.26], [-1.97, 5.9, 16.26], [-1.97, 3.93, 17.83], [-3.93, 5.9, 18.68], [-1.97, 3.93, 20.74], [-3.93, 5.88, 21.53], [3.93, 11.79, 23.31], [-2.0, 5.89, 23.26], [-1.96, 3.93, 24.76], [-3.92, 5.97, 26.0], [-1.96, 7.86, 6.64], [-3.93, 9.82, 7.59], [-3.93, 7.86, 9.25], [-1.96, 9.83, 9.25], [-1.97, 7.86, 10.89], [-3.93, 9.83, 11.79], [-1.97, 7.86, 13.84], [-3.93, 9.83, 14.69], [-3.93, 7.86, 16.26], [-1.97, 9.83, 16.26], [-1.97, 7.86, 17.83], [-3.93, 9.83, 18.68], [-1.97, 7.86, 20.74], [-3.93, 9.82, 21.48], [-3.93, 7.83, 23.23], [-1.94, 9.82, 23.18], [-1.97, 7.87, 24.66], [-3.96, 9.88, 25.61], [-5.89, 7.86, 6.64], [0.01, 1.96, 7.59], [-7.86, 7.86, 9.25], [-5.89, 9.83, 9.25], [-5.9, 7.86, 10.89], [0.0, 1.97, 11.79], [-5.9, 7.86, 13.84], [0.0, 1.97, 14.69], [0.0, 0.0, 16.26], [-5.9, 9.83, 16.26], [-5.9, 7.86, 17.83], [0.0, 1.97, 18.68], [-5.9, 7.86, 20.74], [-0.02, 1.96, 21.5], [0.0, 15.72, 23.24], [-5.92, 9.79, 23.15], [-5.9, 7.87, 24.68], [0.05, 2.03, 25.73], [1.97, 3.93, 6.64], [0.01, 5.89, 7.59], [0.01, 3.93, 9.25], [1.97, 5.89, 9.25], [1.97, 3.93, 10.89], [0.0, 5.9, 11.79], [1.97, 3.93, 13.84], [0.0, 5.9, 14.69], [0.0, 3.93, 16.26], [1.97, 5.9, 16.26], [1.97, 3.93, 17.83], [0.0, 5.9, 18.68], [1.97, 3.93, 20.74], [-0.02, 5.9, 21.5], [-0.05, 3.93, 23.16], [1.95, 5.93, 23.15], [1.96, 3.93, 24.48], [0.05, 5.83, 25.73], [1.97, 7.86, 6.64], [0.01, 9.82, 7.59], [0.01, 7.86, 9.25], [1.97, 9.83, 9.25], [1.97, 7.86, 10.89], [0.0, 9.83, 11.79], [1.97, 7.86, 13.84], [0.0, 9.83, 14.69], [0.0, 7.86, 16.26], [1.97, 9.83, 16.26], [1.97, 7.86, 17.83], [0.0, 9.83, 18.68], [1.97, 7.86, 20.74], [0.02, 9.83, 21.51], [0.0, 7.87, 23.24], [2.0, 9.84, 23.28], [1.97, 7.85, 24.68], [-0.02, 9.88, 25.8], [1.97, 11.8, 6.64], [0.01, 13.76, 7.59], [0.01, 11.79, 9.25], [1.97, 13.76, 9.25], [1.97, 11.79, 10.89], [0.0, 13.76, 11.79], [1.97, 11.8, 13.84], [0.0, 13.76, 14.69], [0.0, 11.8, 16.26], [1.97, 13.76, 16.26], [1.97, 11.8, 17.83], [0.0, 13.76, 18.68], [1.97, 11.8, 20.74], [0.02, 13.76, 21.51], [0.03, 11.8, 23.21], [-5.87, 5.89, 23.27], [1.97, 11.8, 24.79], [-0.01, 13.71, 25.8], [-1.96, 11.8, 6.64], [3.94, 5.89, 7.59], [-3.93, 11.79, 9.25], [-1.96, 13.76, 9.25], [-1.97, 11.79, 10.89], [3.93, 5.9, 11.79], [-1.97, 11.8, 13.84], [3.93, 5.9, 14.69], [3.93, 3.93, 16.26], [5.9, 5.9, 16.26], [-1.97, 11.8, 17.83], [3.93, 5.9, 18.68], [-1.97, 11.8, 20.74], [3.94, 5.91, 21.48], [-3.91, 11.8, 23.11], [-1.94, 13.78, 23.18], [-1.96, 11.8, 24.57], [3.91, 5.85, 25.61], [5.9, 7.86, 6.64], [3.94, 9.82, 7.59], [3.94, 7.86, 9.25], [5.9, 9.83, 9.25], [5.9, 7.86, 10.89], [3.93, 9.83, 11.79], [5.9, 7.86, 13.84], [3.93, 9.83, 14.69], [3.93, 7.86, 16.26], [5.9, 9.83, 16.26], [5.9, 7.86, 17.83], [3.93, 9.83, 18.68], [5.9, 7.86, 20.74], [3.93, 9.84, 21.53], [3.93, 7.9, 23.23], [5.87, 9.84, 23.26], [5.9, 7.85, 24.67], [3.95, 9.76, 26.01], [-3.76, 6.55, 41.2], [-6.38, 6.55, 39.5], [-3.76, 6.56, 37.63], [-6.38, 6.56, 35.74], [-3.76, 6.56, 33.85], [-6.4, 6.6, 32.02], [-3.76, 6.55, 30.19], [-6.33, 6.43, 28.33], [-1.13, 9.17, 41.2], [-3.76, 9.17, 39.5], [-1.13, 9.18, 37.63], [-3.76, 9.18, 35.74], [-1.14, 9.18, 33.85], [-3.77, 9.2, 31.98], [-1.15, 9.14, 30.05], [-3.75, 9.08, 28.34], [1.49, 11.8, 41.2], [-1.14, 11.8, 39.5], [1.49, 11.81, 37.63], [-1.14, 11.8, 35.74], [1.48, 11.8, 33.85], [-1.19, 11.8, 31.94], [1.51, 11.8, 30.31], [-0.95, 11.81, 28.26], [-1.13, 3.93, 41.2], [-3.76, 3.93, 39.5], [-1.13, 3.94, 37.63], [-3.76, 3.94, 35.74], [-1.14, 3.94, 33.85], [-3.74, 3.94, 32.07], [-1.17, 3.94, 30.14], [-3.81, 3.94, 28.37], [1.49, 6.55, 41.2], [-1.14, 6.55, 39.5], [1.49, 6.56, 37.63], [-1.14, 6.56, 35.74], [1.48, 6.56, 33.85], [-1.12, 6.57, 31.99], [1.48, 6.6, 29.99], [-1.23, 6.5, 28.3], [4.11, 9.17, 41.2], [1.48, 9.17, 39.5], [4.11, 9.18, 37.63], [1.48, 9.18, 35.74], [4.1, 9.18, 33.85], [1.46, 9.14, 32.02], [4.1, 9.2, 30.2], [1.54, 9.32, 28.33], [-6.38, 9.17, 41.2], [-1.14, 1.31, 39.5], [-6.38, 9.18, 37.63], [-1.14, 1.32, 35.74], [-6.38, 9.18, 33.85], [-1.12, 1.31, 31.99], [-6.39, 9.15, 29.99], [-1.25, 1.38, 28.3], [-3.76, 11.8, 41.2], [1.48, 3.93, 39.5], [-3.76, 11.81, 37.63], [1.48, 3.94, 35.74], [-3.76, 11.8, 33.85], [1.51, 3.94, 31.89], [-3.76, 11.8, 29.89], [1.34, 3.94, 28.16], [-1.13, 14.42, 41.2], [4.1, 6.55, 39.5], [-1.13, 14.43, 37.63], [4.1, 6.56, 35.74], [-1.14, 14.42, 33.85], [4.09, 6.54, 31.98], [-1.15, 14.47, 30.06], [4.11, 6.67, 28.34]], "largest_force_eV_per_A": 0.04}, "notes_on_the_results": {"warnings": ["The Fermi level has reached r²SCAN's own conduction band, whose carriers hold it back, so the barriers are less sure. The edges are read just behind the relaxed atoms.", "A negative barrier's size isn't reliable, since the edges were corrected after the charge had settled, and the k-mesh misses the band's extremum. It means that there is little or no barrier, and that the other is about the gap."]}, "run_times": ["structure search with the learned potential PET-MAD and D3 (216 atoms): 390 s on 16 vCPUs (AMD EPYC).", "r²SCAN+rVV10 potentials and edges of a bulk crystal in our DFT code (6 atoms): 4 s on 16 vCPUs (AMD EPYC).", "HSE06 band edges of a bulk crystal in our DFT code (6 atoms): 16 s on 16 vCPUs (AMD EPYC).", "r²SCAN+rVV10 relaxation of a slab in our DFT code, 2 runs (144 to 216 atoms): 127 to 1,871 s each on 16 vCPUs (AMD EPYC).", "r²SCAN+rVV10 single point of a slab in our DFT code (216 atoms): 538 s on 60 vCPUs (Intel Xeon).", "r²SCAN+rVV10 single point of a slab in our DFT code (144 atoms): 143 s on 16 vCPUs (Intel Xeon).", "r²SCAN+rVV10 relaxation of a slab in our DFT code, 4 runs (72 to 216 atoms): 439 to 8,015 s each on 16 vCPUs (AMD EPYC).", "r²SCAN+rVV10 single point of a slab in our DFT code, 2 runs (72 atoms): 884 to 989 s each on 16 vCPUs (AMD EPYC, Intel Xeon).", "r²SCAN+rVV10 single point of a slab in our DFT code (216 atoms): 4,196 s on 60 vCPUs (Intel Xeon)."]}